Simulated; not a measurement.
{"material": "Pm-3m YB₆(110) on F-43m BAs(110)", "family": "metals on semiconductors and insulators", "design": {"substrate": "BAs", "film": "YB6", "fit": 1}, "method": "One abrupt interface between two stoichiometric slabs in vacuum, at 0 K, with the film strained to the substrate. Indices are on the axes of each space group's standard setting. Each crystal was relaxed beforehand in r²SCAN+rVV10 in VASP. The learned potential PET-MAD ranked its faces and endings, and with D3 chose the arrangement, and but for magnetic metals and some other magnets set the film's thinning and inner displacements and each slab's far face, which DFT holds as they are. r²SCAN+rVV10 in our DFT code (PAW, 480 eV, dipole correction) relaxed up to 6 Å on each side of the interface, and the same atoms of each slab alone, for up to three pairs of endings. The values are those of the pair with the highest work of separation less the cost of its two cuts, which is the potential's less what the bare slabs gain in DFT. Band edges are those of the unstrained bulk crystals in HSE06, plus any spin–orbit shift from r²SCAN in VASP, lined up by the atoms' potentials in each slab's middle, and followed to the interface along any field there.", "check_against_measurements": {"summary": "The barriers were compared with published measurements on 249 pairs, whatever face was measured and with a pair's two barriers related by its measured gap, and were 0.45 eV off for electrons and 0.53 for holes (root mean square), with the largest misses on wide gaps. Their differences between two substrates under one metal beat predicting none, though for electrons only narrowly without the gaps of over 5 eV, but those between two metals on one substrate didn't: they were 0.44 eV off against 0.38, though 70% of those measured at 0.2 eV or more had the right sign. The works were compared with those of 62 pairs, mostly from liquid drops on ceramics or glass and then raised by 28% (the median by which the solid metals' calculated surface energies exceed their liquids' measured surface tensions), and were 0.76 J/m² too high on average, most of all on nitrides, SiC and diamond, and their differences were worse than predicting none (1.04 against 0.54 J/m²). The dipole is unchecked. Where two metals' barriers were calculated to differ by 0.65 eV or more, the measured difference was typically a third of that, so a ranking of metals is the calculation's, and may not hold in real contacts. The 25 electron barriers that were calculated at 0.6 eV or less, with 1.5 eV or more for holes, were 0.5 eV too low on average. About a fifth of the library was added after this comparison: most of its magnets, ordered alloys and semimetals, every crystal of over 24 atoms, and those with Pr, Nd or a noble gas. Eleven electron barriers with those metals, seven of them Cr's, were then 0.77 eV off, or 0.43 without Cr on BN, which was 2.2 eV too low. Three more were stopped unfinished.", "properties": {"electron barrier": {"bar": "missed, with an error in a change of substrate of 0.63 eV, against a bar of 0.40 and 1.31 for predicting no change", "least_change_taken_as_resolved": "0.65 eV"}, "hole barrier": {"bar": "missed, with an error in a change of substrate of 0.80 eV, against a bar of 0.40 and 1.71 for predicting no change", "least_change_taken_as_resolved": "0.8 eV"}}, "failed": {"a barrier's change between two metals on one substrate": "an error of 0.44 eV, against a bar of 0.40 and 0.38 for predicting no change", "work of separation": "an error in a change of 1.04 J/m², against a bar of 0.45 and 0.54 for predicting no change"}}, "known_limit": "Against measurements of liquid metals on crystals with a gap, this method's works of separation did worse than predicting no change. They are those of ideal, clean faces, and can be many times the measured ones, above all on diamond, SiC and nitrides. Our DFT code often warns that a k-mesh, which is shifted off Γ, lacks the crystal's symmetry. For 107 bulk crystals with that warning, the HSE06 gaps were within 0.1 eV of VASP's. Its effect on the slabs is untested.", "warnings": ["Nothing tests how far the two crystals would react in time, or whether this interface could be grown. Other faces, endings or oxygen contents can give very different values."], "substrate": {"formula": "BAs", "space_group": "F-43m", "lattice_lengths_A": [4.78, 4.78, 4.78], "face": "(110)", "cells_in_the_ending": 1, "outer_planes_before_relaxing": "BAs, BAs at 1.7 Å", "on_the_relaxed_bare_face": "each element's outermost atom lies at a depth of 0.0 Å for As and 0.5 Å for B", "hse06_gap_eV": 1.75, "r2scan_rvv10_gap_without_spin_orbit_coupling_eV": 1.34, "spin_orbit_coupling_included": true, "bare_ionisation_energy_eV": 5.45, "bare_electron_affinity_eV": 3.69}, "film": {"formula": "YB6", "space_group": "Pm-3m", "lattice_lengths_A": [4.086, 4.086, 4.086], "face": "(110)", "cells_in_the_ending": 1, "outer_planes_before_relaxing": "B₂, B₂ at 1.1 Å, YB₂ at 2.0 Å, B₂ at 2.9 Å", "on_the_relaxed_bare_face": "each element's outermost atom lies at a depth of 0.0 Å for B and 1.6 Å for Y", "note": "The lattice lengths are the unstrained crystal's, and the bare levels the strained film's.", "bare_work_function_eV": 5.53}, "fit": "2 cells of YB₆(110) on 3 of BAs(110), with [1-10] along [1-1-2], in 48.5 Å² and 140 atoms; the film is strained by +1.3% and +1.3% in the plane and −0.9% along its normal", "values": {"electron_barrier_eV": 1.23, "hole_barrier_eV": 0.52, "work_of_separation_J_per_m2": 1.87, "shortest_distance_across_A": 1.71, "interface_dipole_eV": 0.61}, "standard_errors": {}, "definitions": {"electron_barrier_eV": "The substrate's conduction edge less the Fermi level.", "hole_barrier_eV": "The Fermi level less the substrate's valence edge.", "work_of_separation_J_per_m2": "The energy to part the interface into two relaxed slabs, with the film still strained.", "shortest_distance_across_A": "The shortest distance between an atom of the substrate and one of the film.", "interface_dipole_eV": "How far joining raises the film's levels against the substrate's, from where a common vacuum level puts them."}, "search": ["the learned potential PET-MAD, with D3's dispersion, relaxed 32 placings of 2 pairs of endings, and has a work of separation of 1.79 J/m² for this one", "BAs ends, before relaxing and in one cell of its face, in BAs, BAs at 1.7 Å", "YB₆ ends, before relaxing and in one cell of its face, in B₂, B₂ at 1.1 Å, YB₂ at 2.0 Å, B₂ at 2.9 Å"], "other_endings": ["in the same DFT with YB₆ ending in YB₂, B₂ at 0.9 Å, B₂ at 2.0 Å, YB₂ at 2.9 Å, which ranks 0.62 J/m² behind: electron barrier 1.30 eV, hole barrier 0.45 eV, dipole −1.33 eV and work of separation 1.25 J/m², with a bare work function of 3.67 eV for YB₆ and B–B nearest across (its joined cell's furthest atom, of Y, moved 0.50 Å)"], "bonding": "shortest distance across 1.71 Å (B–B, the film's atom first); contacts within 1.17 times their covalent radii and 0.7 Å of both atoms' shortest: B–B 6.2 per nm² at 1.71–1.95 Å, B–As 4.1 per nm² at 2.08 Å, Y–As 2.1 per nm² at 2.95 Å", "structure": {"cell_A": [[3.38, 4.78, 0.0], [-6.761, 4.78, 0.0], [0.0, 0.0, 48.0]], "symbols": "B As B As B As B As B As B As B As B As B As B As B As B As B As B As B As B As B As B As B As B As B As B As B As B As B As B As B As B As B As B As B As B As B As B As B As B As B As B As B As B As B As B As Y B B B B B B Y B B B B B B Y B B B B B B Y B B B B B B Y B B B B B B Y B B B B B B Y B B B B B B Y B B B B B B", "substrate_atoms": 84, "positions_from_the_learned_potential_A": [[-1.69, 6.9, 7.53], [-3.38, 5.9, 7.0], [-3.38, 9.56, 8.83], [-5.07, 3.61, 8.85], [-1.69, 7.16, 10.55], [-3.38, 5.97, 10.53], [-3.38, 4.78, 12.22], [-1.69, 8.37, 12.22], [-1.69, 7.17, 13.91], [-3.38, 5.98, 13.91], [-3.38, 4.78, 15.6], [-5.07, 3.59, 15.6], [-1.69, 7.17, 17.29], [-3.38, 5.98, 17.29], [-3.38, 9.56, 18.98], [-5.07, 3.59, 18.98], [-1.69, 7.17, 20.67], [-3.38, 5.98, 20.67], [-3.38, 4.78, 22.36], [-5.07, 3.59, 22.36], [-1.69, 7.17, 24.05], [-3.38, 5.98, 24.05], [-3.38, 4.78, 25.73], [-5.07, 3.59, 25.73], [-1.66, 7.15, 27.38], [-3.38, 6.04, 27.42], [-3.38, 4.55, 28.71], [-1.65, 8.28, 29.12], [-5.07, 6.9, 7.53], [-0.0, 1.12, 7.0], [-0.0, 4.78, 8.83], [1.69, 3.61, 8.85], [-5.07, 7.16, 10.55], [0.0, 1.19, 10.53], [0.0, 0.0, 12.22], [1.69, 3.59, 12.22], [1.69, 2.39, 13.91], [0.0, 1.2, 13.91], [0.0, 0.0, 15.6], [1.69, 3.59, 15.6], [-5.07, 7.17, 17.29], [0.0, 1.2, 17.29], [-0.0, 4.78, 18.98], [1.69, 3.59, 18.98], [1.69, 2.39, 20.67], [0.0, 1.2, 20.67], [0.0, 0.0, 22.36], [1.69, 3.59, 22.36], [-5.07, 7.17, 24.05], [-0.0, 1.2, 24.05], [-6.75, 4.78, 25.76], [1.69, 3.59, 25.74], [1.68, 2.41, 27.47], [0.01, 1.2, 27.47], [-6.67, 4.77, 29.15], [1.64, 3.72, 29.03], [-1.69, 2.12, 7.53], [-0.0, 5.9, 7.0], [-3.38, 4.78, 8.83], [-1.69, 3.61, 8.85], [-1.69, 2.38, 10.55], [0.0, 5.97, 10.53], [0.0, 4.78, 12.22], [-1.69, 3.59, 12.22], [-1.69, 2.39, 13.91], [0.0, 5.98, 13.91], [0.0, 4.78, 15.6], [-1.69, 3.59, 15.6], [-1.69, 2.39, 17.29], [0.0, 5.98, 17.29], [-3.38, 4.78, 18.98], [-1.69, 3.59, 18.98], [-1.69, 2.39, 20.67], [0.0, 5.98, 20.67], [0.0, 4.78, 22.36], [-1.69, 3.59, 22.36], [-1.69, 2.39, 24.05], [-0.0, 5.98, 24.05], [-0.0, 4.77, 25.73], [-1.69, 3.57, 25.73], [-1.69, 2.36, 27.4], [-0.01, 5.96, 27.41], [-0.04, 4.88, 29.17], [-1.7, 3.54, 29.09], [-3.22, 5.71, 40.76], [2.44, 5.23, 41.0], [-2.18, 8.51, 40.98], [-3.78, 8.51, 40.49], [-6.11, 5.22, 40.48], [-4.41, 7.59, 39.24], [-5.44, 6.14, 39.25], [-1.34, 8.04, 38.36], [0.82, 2.8, 38.32], [-3.91, 6.15, 38.32], [-5.42, 6.14, 37.49], [-4.41, 7.58, 37.5], [-6.08, 5.17, 36.37], [-3.71, 8.52, 36.37], [-3.19, 5.68, 35.29], [2.55, 5.17, 35.49], [-2.18, 8.52, 35.54], [-3.66, 8.49, 34.63], [-6.05, 5.15, 34.64], [-4.34, 7.51, 33.51], [-5.36, 6.11, 33.51], [-1.61, 7.8, 32.06], [0.87, 2.79, 32.73], [-3.9, 6.09, 32.51], [-5.52, 6.17, 31.75], [-4.45, 7.56, 31.75], [0.27, 0.55, 30.75], [2.73, 4.03, 30.75], [0.16, 3.32, 40.76], [-0.94, 7.62, 41.0], [1.2, 6.12, 40.98], [-0.4, 6.12, 40.49], [-2.73, 2.83, 40.48], [-1.03, 5.2, 39.24], [-2.06, 3.75, 39.25], [2.04, 5.65, 38.36], [-2.56, 5.19, 38.32], [-0.53, 3.76, 38.32], [-2.04, 3.75, 37.49], [-1.03, 5.19, 37.5], [-2.7, 2.78, 36.37], [-0.33, 6.13, 36.37], [0.27, 3.41, 35.44], [-0.84, 7.57, 35.53], [1.19, 6.13, 35.5], [-0.35, 6.18, 34.63], [-2.71, 2.81, 34.66], [-1.04, 5.22, 33.51], [-2.01, 3.79, 33.55], [1.84, 5.68, 32.74], [-2.52, 5.14, 32.51], [-0.47, 3.76, 32.73], [-1.96, 3.63, 31.83], [-0.93, 5.13, 31.75], [-2.41, 2.47, 30.72], [0.01, 5.92, 30.56]], "relaxed_positions_A": [[-1.69, 6.9, 7.53], [-3.38, 5.9, 7.0], [-3.38, 9.56, 8.83], [-5.07, 3.61, 8.85], [-1.69, 7.16, 10.55], [-3.38, 5.97, 10.53], [-3.38, 4.78, 12.22], [-1.69, 8.37, 12.22], [-1.69, 7.17, 13.91], [-3.38, 5.98, 13.91], [-3.38, 4.78, 15.6], [-5.07, 3.59, 15.6], [-1.69, 7.17, 17.29], [-3.38, 5.98, 17.29], [-3.38, 9.56, 18.98], [-5.07, 3.59, 18.98], [-1.69, 7.17, 20.67], [-3.38, 5.98, 20.67], [-3.38, 4.78, 22.36], [-5.07, 3.59, 22.36], [-1.69, 7.17, 24.05], [-3.38, 5.98, 24.05], [-3.38, 4.77, 25.73], [-5.08, 3.6, 25.74], [-1.67, 7.16, 27.4], [-3.38, 6.02, 27.42], [-3.38, 4.53, 28.73], [-1.66, 8.29, 29.16], [-5.07, 6.9, 7.53], [-0.0, 1.12, 7.0], [-0.0, 4.78, 8.83], [1.69, 3.61, 8.85], [-5.07, 7.16, 10.55], [0.0, 1.19, 10.53], [0.0, 0.0, 12.22], [1.69, 3.59, 12.22], [1.69, 2.39, 13.91], [0.0, 1.2, 13.91], [0.0, 0.0, 15.6], [1.69, 3.59, 15.6], [-5.07, 7.17, 17.29], [0.0, 1.2, 17.29], [0.0, 4.78, 18.98], [1.69, 3.59, 18.98], [1.69, 2.39, 20.67], [0.0, 1.2, 20.67], [0.0, 0.0, 22.36], [1.69, 3.59, 22.36], [-5.07, 7.17, 24.05], [0.0, 1.2, 24.05], [-6.76, 4.79, 25.77], [1.69, 3.59, 25.75], [1.68, 2.4, 27.46], [0.01, 1.2, 27.47], [-6.68, 4.79, 29.17], [1.62, 3.71, 29.06], [-1.69, 2.12, 7.53], [-0.0, 5.9, 7.0], [-3.38, 4.78, 8.83], [-1.69, 3.61, 8.85], [-1.69, 2.38, 10.55], [0.0, 5.97, 10.53], [0.0, 4.78, 12.22], [-1.69, 3.59, 12.22], [-1.69, 2.39, 13.91], [0.0, 5.98, 13.91], [0.0, 4.78, 15.6], [-1.69, 3.59, 15.6], [-1.69, 2.39, 17.29], [0.0, 5.98, 17.29], [-3.38, 4.78, 18.98], [-1.69, 3.59, 18.98], [-1.69, 2.39, 20.67], [0.0, 5.98, 20.67], [0.0, 4.78, 22.36], [-1.69, 3.59, 22.36], [-1.69, 2.39, 24.05], [0.0, 5.98, 24.05], [0.0, 4.78, 25.74], [-1.68, 3.58, 25.73], [-1.69, 2.36, 27.4], [-0.01, 5.97, 27.42], [-0.04, 4.9, 29.18], [-1.69, 3.54, 29.1], [-3.17, 5.69, 40.84], [2.48, 5.21, 41.08], [-2.14, 8.49, 41.06], [-3.74, 8.5, 40.57], [-6.07, 5.21, 40.56], [-4.37, 7.57, 39.32], [-5.4, 6.12, 39.33], [-1.3, 8.02, 38.44], [0.87, 2.78, 38.4], [-3.87, 6.13, 38.41], [-5.38, 6.12, 37.58], [-4.37, 7.56, 37.58], [-6.04, 5.15, 36.46], [-3.67, 8.5, 36.45], [-3.18, 5.68, 35.65], [2.59, 5.14, 35.55], [-2.13, 8.51, 35.61], [-3.6, 8.45, 34.7], [-6.01, 5.13, 34.71], [-4.26, 7.44, 33.57], [-5.31, 6.08, 33.56], [-1.47, 7.73, 32.05], [0.95, 2.78, 32.77], [-3.87, 6.02, 32.52], [-5.52, 6.17, 31.79], [-4.35, 7.51, 31.79], [0.14, 0.66, 30.76], [2.71, 4.04, 30.8], [0.21, 3.3, 40.84], [-0.9, 7.6, 41.08], [1.24, 6.1, 41.06], [-0.36, 6.11, 40.57], [-2.69, 2.82, 40.56], [-0.99, 5.18, 39.32], [-2.02, 3.73, 39.33], [2.08, 5.63, 38.44], [-2.51, 5.17, 38.4], [-0.49, 3.74, 38.41], [-2.0, 3.73, 37.58], [-0.99, 5.17, 37.58], [-2.66, 2.76, 36.46], [-0.29, 6.11, 36.45], [0.21, 3.29, 35.68], [-0.79, 7.56, 35.61], [1.23, 6.11, 35.57], [-0.32, 6.17, 34.7], [-2.67, 2.79, 34.73], [-1.01, 5.19, 33.57], [-1.95, 3.76, 33.61], [1.94, 5.72, 32.83], [-2.47, 5.08, 32.53], [-0.4, 3.75, 32.79], [-1.87, 3.57, 31.88], [-0.86, 5.1, 31.79], [-2.31, 2.42, 30.74], [0.06, 5.9, 30.58]], "largest_force_eV_per_A": 0.069}, "run_times": ["structure search with the learned potential PET-MAD and D3 (140 atoms): 369 s on 16 vCPUs (AMD EPYC).", "r²SCAN+rVV10 potentials and edges of a bulk crystal in our DFT code (2 atoms): 4 s on 16 vCPUs (AMD EPYC).", "HSE06 band edges of a bulk crystal in our DFT code (2 atoms): 8 s on 16 vCPUs (Intel Xeon).", "r²SCAN+rVV10 relaxation of a slab in our DFT code, 5 runs (56 to 140 atoms): 60 to 535 s each on 16 vCPUs (AMD EPYC).", "r²SCAN+rVV10 single point of a slab in our DFT code, 5 runs (56 to 140 atoms): 21 to 208 s each on 16 vCPUs (AMD EPYC, Intel Xeon)."]}